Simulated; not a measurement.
{"formula": "CuAl5Se8", "space_group": "P-42m", "property": "Bader charges", "method": {"name": "r²SCAN, with Bader's analysis of the density", "program": "our DFT code", "known_error": "In our tests on over 100 crystals, our DFT code's and VASP's mean charges of an element differed by 0.01 e in the median, and by about 0.3 e at most, in perchlorates, where our DFT code's match a calculation with all the electrons."}, "notes": ["Sites are numbered by element in the order of the structure's list, and are given only where an element's atoms differ by 0.05 e or more.", "A Bader charge is not an oxidation state: in a salt it's usually smaller, and in an alloy it also counts how the atoms share the space.", "Our own script averages the atoms' charges, and gives any maximum of the density on a bond between two like atoms of a non-metal or metalloid to those atoms.", "The remaining notes are on the crystal's structure and ground state.", "r²SCAN puts Cu's and Ag's filled d levels too high, so such a compound's gap is typically 0.6 to 1.1 eV too narrow, and can close."], "caution": "The crystal's structure or ground state is in some doubt; see the notes after the results.", "values": {"mean_charges_e": {"Cu": 0.41, "Al": 2.21, "Se": -1.43}, "charges_of_unlike_sites_e": {"Se1": -1.51, "Se2": -1.35}, "mean_basin_volumes_Å3": {"Cu": 15.4, "Al": 6.5, "Se": 35.7}}, "structure": {"cell": {"a": 5.46, "c": 11.188}, "sites": [["Cu", "1a", 0, 0, 0], ["Al", "1b", 0.5, 0.5, 0.5], ["Al", "4m", 0, 0.5, 0.2462], ["Se", "4n", 0.2391, 0.2391, 0.3827], ["Se", "4n", 0.2575, 0.2575, 0.8759]], "relaxed_in": "r²SCAN", "starting_structure": "a guess, made by putting other elements into another crystal's structure, and relaxing or resizing it with learned potentials"}, "ground_state": {"method": "r²SCAN", "program": "our DFT code", "energy_above_hull_meV_per_atom": 8, "magnetic_order": "none"}, "notes_on_the_results": {"notes": ["The remaining notes are on the crystal's structure and ground state.", "The crystal lies 8 meV per atom above another structure of this formula, one built by analogy with a form of CuIn₅Te₈, in space group C2."]}, "run_times": {"this_property": ["Our DFT code, r²SCAN single point with Bader charges (14 atoms, 128 k-points): 39 s on 4 vCPUs (AMD EPYC)."]}}